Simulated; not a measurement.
{"property": "nucleation of a metal on a surface: a small cluster, flat against heaped", "metal": "Au", "atoms": 2, "substrate": "monolayer MoTe₂", "series": ["Au clusters on monolayer MoTe₂, by the number of atoms", "Clusters of 2 atoms on monolayer MoTe₂, by the metal", "Clusters of 2 Au atoms, by the substrate"], "slab": "It's one free-standing layer. Its cell has 48 atoms.", "method": "Plane-wave PAW DFT, with a dipole correction, a 2×2 k-mesh and 0.03 eV of Gaussian smearing, from which the energies are extrapolated to none. r²SCAN+rVV10 (cutoff 450 eV) chose the structures. PBEsol (420 eV) and rev-vdW-DF2 (420 eV) relaxed those again wherever they give a value, with no wider search. Each of these has its own lattice constant. HSE06+D3(BJ) (420 eV) gives single points on r²SCAN+rVV10's structures. In the DFT code each final energy had a search for lower electronic states with collinear spins, which doesn't try every magnetic order. There is no spin–orbit, zero-point or thermal term, and no vibrations were calculated. The free atom is in each method's lowest state, which needn't be the real atom's.", "search": "The learned potentials PET-MAD-S v1.6.0 and PET-OMat-S v1.0.0 (with D3) and a third one relaxed 350 random, grown and altered starts, and any that split or came within 4.3 Å of its periodic image was dropped. r²SCAN+rVV10 at 450 eV on a 1×1 k-mesh shifted off Γ began to relax 8 of their low structures, and went on with 5, of which 4 had the full settings. A potential also chose some of the relaxations' steps, but every structure here ends on DFT's own forces (at most 0.06 eV/Å, or 0.08 in the other relaxed methods).", "definitions": "A cluster is heaped if an atom sits on top of others, or stands over 1.2 Å above one and clearly further from the slab, so an upright one counts. Any other is called flat, and can be tilted, puckered or even three-dimensional. Either may be a saddle. One under which a bond of the slab has parted counts apart, as reacted. Reactions, alloying and defects weren't searched for. But for their difference, the energies are of the lower of flat and heaped, and a positive binding is a gain.", "known_errors": "This method missed our own marks against measurements. In r²SCAN+rVV10, dimers' binding on metals had a median error of 47% (0.09 eV; always guessing the measured median gives 34%), too strong in 6 of 14, with the right sign in 10 of 11 changes over 0.1 eV. Lone atoms' binding, nearly all on metals, had a median error of 26% (0.53 eV; always guessing the measured median gives 15%), too strong in 21 of 26, with the right sign in 48 of 62 changes over 0.1 eV. Whether the flat cluster of six is the lower gave the observed wetting in 50 of 59 pairs, and wrongly said 'wets' in 9 and 'does not wet' in 0, while guessing that metals alone are wetted gets 50. No nitride, silica or passivated face was among these. A search of twice the effort from another seed, on 25 random pairs of this sort, ended over 0.1 eV lower for 8 of 129 structures and as much higher for 1 (by at most 1.2 eV, or 11% of that one's binding against free atoms). It found 6 forms that the first hadn't, and missed 3. With a denser mesh (and a metal one layer thicker) or a wider sheet, the binding per atom of 12 clusters of four against free atoms moved by at most 0.09 eV (2%). Heaped less flat moved by at most 0.11 eV (10% of its mean size), but for one case whose new search missed the lowest heap, by 2.0 eV.", "energies_eV": {"heaped less flat, for the whole cluster (positive if flat is lower)": {"r²SCAN+rVV10": -0.09, "PBEsol": 0.03, "rev-vdW-DF2": -0.12, "HSE06+D3(BJ)": 0.03}, "binding per atom, against lone adatoms": {"r²SCAN+rVV10": 0.66, "PBEsol": 0.59, "rev-vdW-DF2": 0.63, "HSE06+D3(BJ)": 0.58}, "binding of the last atom, against a lone adatom": {"r²SCAN+rVV10": 1.31, "PBEsol": 1.19, "rev-vdW-DF2": 1.26, "HSE06+D3(BJ)": 1.16}, "energy per atom over the bulk metal": {"r²SCAN+rVV10": 1.77, "PBEsol": 1.65, "rev-vdW-DF2": 1.47}, "binding per atom, against free atoms": {"r²SCAN+rVV10": 2.05, "PBEsol": 2.08, "rev-vdW-DF2": 1.9, "HSE06+D3(BJ)": 1.96}}, "agreement_on_the_sign": {"heaped less flat, for the whole cluster (positive if flat is lower)": "too close to tell, as a value is within 0.05 eV of zero", "binding per atom, against lone adatoms": "all 4 methods agree"}, "structures_in_r²SCAN+rVV10": {"surface_cell_ang": [[14.16, 0.0], [7.08, 12.26]], "flat": {"shape": "a line", "raised_atoms": 0, "distances_between_neighbours_ang": [2.57], "each_atom's_nearest_in_the_slab_ang": ["Te 2.75", "Te 2.81, Te 3.14, Te 3.14"], "heights_over_the_clean_slab's_highest_atom_but_H_ang": [2.24, 2.19], "largest_move_of_a_slab_atom_but_H_ang": 0.08, "bader_charge_e": -0.32, "atoms'_Hirshfeld_moments_muB": [0.0, 0.0], "moment_of_the_cell_muB": 0.0, "highest_filled_and_lowest_empty_level_on_the_mesh_from_the_vacuum_eV": [-5.24, -4.19], "binding_within_the_cluster_lifted_off_and_frozen_eV": 2.42, "binding_of_that_frozen_cluster_to_the_slab_eV": 1.59, "distance_to_its_periodic_image_ang": 12.0, "atoms_from_its_middle_ang": ["Au 1.11 0.64 0.02", "Au -1.11 -0.64 -0.02"], "nearest_slab_atoms_ang": ["Te 2.56 1.47 -2.16", "Te -2.68 -1.55 -2.18", "Te 0.86 -1.63 -2.25", "Te -0.99 1.56 -2.25"]}, "heaped": {"shape": "a line", "raised_atoms": 1, "distances_between_neighbours_ang": [2.49], "each_atom's_nearest_in_the_slab_ang": ["Te 5.02", "Te 2.53"], "heights_over_the_clean_slab's_highest_atom_but_H_ang": [4.9, 2.42], "largest_move_of_a_slab_atom_but_H_ang": 0.11, "bader_charge_e": -0.34, "atoms'_Hirshfeld_moments_muB": [0.0, 0.0], "moment_of_the_cell_muB": 0.0, "highest_filled_and_lowest_empty_level_on_the_mesh_from_the_vacuum_eV": [-5.66, -4.32], "binding_within_the_cluster_lifted_off_and_frozen_eV": 2.47, "binding_of_that_frozen_cluster_to_the_slab_eV": 1.63, "distance_to_its_periodic_image_ang": 14.2, "atoms_from_its_middle_ang": ["Au 0.07 -0.04 1.24", "Au -0.07 0.04 -1.24"], "nearest_slab_atoms_ang": ["Te -0.18 0.10 -3.77"]}}, "states_in_HSE06+D3(BJ)": {"flat": {"moment_of_the_cell_muB": 0.0, "highest_filled_and_lowest_empty_level_on_the_mesh_from_the_vacuum_eV": [-5.28, -3.94]}, "heaped": {"moment_of_the_cell_muB": 0.0, "highest_filled_and_lowest_empty_level_on_the_mesh_from_the_vacuum_eV": [-5.8, -4.11]}, "clean slab": {"band_edges_from_the_vacuum_on_a_3x3_mesh_through_Gamma_eV": [-5.21, -3.7]}, "D3's_part_of_heaped_less_flat_which_can_jump_with_coordination_eV": 0.42}, "lone_adatom": {"binding_against_the_free_atom_eV": {"r²SCAN+rVV10": 1.39, "PBEsol": 1.49, "rev-vdW-DF2": 1.27, "HSE06+D3(BJ)": 1.38}, "in_r²SCAN+rVV10": {"each_atom's_nearest_in_the_slab_ang": ["Te 2.87, Te 2.87, Te 2.87"], "heights_over_the_clean_slab's_highest_atom_but_H_ang": [2.01], "largest_move_of_a_slab_atom_but_H_ang": 0.03, "bader_charge_e": -0.23, "atoms'_Hirshfeld_moments_muB": [0.4], "moment_of_the_cell_muB": 1.0, "highest_filled_and_lowest_empty_level_on_the_mesh_from_the_vacuum_eV": [-4.78, -4.42]}}, "free_atom's_unpaired_electrons": {"r²SCAN+rVV10": 1.0, "PBEsol": 1.0, "rev-vdW-DF2": 1.0, "HSE06+D3(BJ)": 1.0}, "bulk_metal_cohesive_energy_eV": {"r²SCAN+rVV10": 3.82, "PBEsol": 3.73, "rev-vdW-DF2": 3.37}, "clean_slab_in_r²SCAN+rVV10": {"band_edges_from_the_vacuum_on_a_3x3_mesh_through_Gamma_eV": [-5.07, -3.9]}, "run_times": ["relaxations with a learned potential, and not DFT, 6 runs (49 to 50 atoms): 1 to 9 s each on one shared H100.", "search for a cluster's structures on the learned potential PET-MAD-S v1.6.0, 2 runs (49 to 50 atoms): 81 to 89 s each on 8 vCPUs (AMD EPYC, Intel Xeon).", "search for a cluster's structures on the learned potential PET-OMat-S v1.0.0, 2 runs (49 to 50 atoms): 39 to 162 s each on 8 vCPUs (AMD EPYC, Intel Xeon).", "r²SCAN+rVV10 points of a first look at a cluster, in the DFT code, 6 runs (49 to 50 atoms): 105 to 245 s each on 8 vCPUs (AMD EPYC, AMD EPYC 9755, Intel Xeon).", "r²SCAN+rVV10 points of a first look at a cluster (first steps chosen on PET-MAD-S v1.6.0, corrected to them), in the DFT code, 5 runs (49 to 50 atoms): 125 to 367 s each on 8 vCPUs (AMD EPYC, AMD EPYC 9755, Intel Xeon).", "r²SCAN+rVV10 points of a first look at a cluster (first steps chosen on PET-OMat-S v1.0.0, corrected to them), in the DFT code, 3 runs (49 to 50 atoms): 122 to 211 s each on 8 vCPUs (AMD EPYC 9755, Intel Xeon).", "r²SCAN+rVV10 points that relax a cluster, with the search for lower states, in the DFT code, 3 runs (50 atoms): 354 to 2,106 s each on 16 vCPUs (AMD EPYC, Intel Xeon).", "r²SCAN+rVV10 points that relax a cluster, with the search for lower states (first steps chosen on PET-MAD-S v1.6.0, corrected to them), in the DFT code (50 atoms): 447 s on 16 vCPUs (AMD EPYC).", "PBEsol points that relax a cluster, with the search for lower states, in the DFT code, 2 runs (50 atoms): 86 to 280 s each on 16 vCPUs (AMD EPYC, Intel Xeon).", "rev-vdW-DF2 points that relax a cluster, with the search for lower states, in the DFT code, 2 runs (50 atoms): 107 to 505 s each on 16 vCPUs (AMD EPYC, Intel Xeon).", "HSE06+D3(BJ) single point of a cluster on its slab, with the search for lower states, in the DFT code, 2 runs (50 atoms): 1,968 to 2,869 s each on 32 vCPUs (Intel Xeon).", "r²SCAN+rVV10 single points of a cluster lifted off its slab, with the search for lower states, in the DFT code, 2 runs (2 atoms): 38 to 64 s each on 8 vCPUs (AMD EPYC, Intel Xeon).", "r²SCAN+rVV10 scan of a sheet's lattice constant in the DFT code (3 atoms): 17 s on 8 vCPUs (AMD EPYC).", "r²SCAN+rVV10 relaxation of a clean slab (48 atoms): 267 s on 16 vCPUs (AMD EPYC).", "test of whether clusters break a slab's bonds, on the learned potential PET-MAD-S v1.6.0 (52 atoms): 50 s on 4 vCPUs (Intel Xeon).", "test of whether clusters break a slab's bonds, on the learned potential PET-OMat-S v1.0.0 (52 atoms): 44 s on 4 vCPUs (Intel Xeon).", "drawing of a cluster's random starts, 14 runs (49 to 54 atoms): 2 to 5 s each on 4 vCPUs (AMD EPYC, Intel Xeon).", "r²SCAN+rVV10 points that relax a cluster, in the DFT code (49 atoms): 116 s on 8 vCPUs (Intel Xeon).", "r²SCAN+rVV10 points that relax a cluster, with the search for lower states (first steps chosen on PET-OMat-S v1.0.0, corrected to them), in the DFT code (49 atoms): 1,599 s on 16 vCPUs (Intel Xeon).", "PBEsol scan of a sheet's lattice constant in the DFT code (3 atoms): 17 s on 8 vCPUs (AMD EPYC).", "PBEsol relaxation of a clean slab, 2 runs (48 atoms): 13 to 83 s each on 16 vCPUs (AMD EPYC).", "PBEsol points that relax a cluster, with the search for lower states (first steps chosen on PET-OMat-S v1.0.0, corrected to them), in the DFT code (49 atoms): 325 s on 16 vCPUs (AMD EPYC 9755).", "rev-vdW-DF2 scan of a sheet's lattice constant in the DFT code (3 atoms): 22 s on 8 vCPUs (AMD EPYC).", "rev-vdW-DF2 relaxation of a clean slab, 2 runs (48 atoms): 18 to 296 s each on 16 vCPUs (AMD EPYC, Intel Xeon).", "rev-vdW-DF2 points that relax a cluster, with the search for lower states (first steps chosen on PET-OMat-S v1.0.0, corrected to them), in the DFT code (49 atoms): 436 s on 16 vCPUs (Intel Xeon 6975P-C).", "HSE06+D3(BJ) single point of a cluster on its slab, with the search for lower states, in the DFT code (49 atoms): 74 s on one H100.", "r²SCAN+rVV10 single point of a clean slab, with the search for lower states, in the DFT code (48 atoms): 233 s on 16 vCPUs (AMD EPYC).", "r²SCAN+rVV10 states of a free atom in the DFT code (1 atoms): 21 s on 8 vCPUs (AMD EPYC).", "r²SCAN+rVV10 relaxation of a bulk metal in the DFT code (1 atoms): 8 s on 8 vCPUs (AMD EPYC).", "r²SCAN+rVV10 single point of a clean slab, for its band edges, in the DFT code (48 atoms): 7 s on one H200.", "PBEsol single point of a clean slab, with the search for lower states, in the DFT code (48 atoms): 52 s on 16 vCPUs (AMD EPYC).", "PBEsol states of a free atom in the DFT code (1 atoms): 10 s on 8 vCPUs (AMD EPYC).", "PBEsol relaxation of a bulk metal in the DFT code (1 atoms): 7 s on 8 vCPUs (AMD EPYC).", "rev-vdW-DF2 single point of a clean slab, with the search for lower states, in the DFT code (48 atoms): 66 s on 16 vCPUs (AMD EPYC).", "rev-vdW-DF2 states of a free atom in the DFT code (1 atoms): 17 s on 8 vCPUs (AMD EPYC).", "rev-vdW-DF2 relaxation of a bulk metal in the DFT code (1 atoms): 7 s on 8 vCPUs (AMD EPYC).", "HSE06+D3(BJ) single point of a clean slab, with the search for lower states, in the DFT code (48 atoms): 43 s on one H200.", "HSE06+D3(BJ) states of a free atom in the DFT code (1 atoms): 19 s on 8 vCPUs (AMD EPYC).", "HSE06+D3(BJ) single point of a clean slab, for its band edges, in the DFT code (48 atoms): 14 s on one H200."]}